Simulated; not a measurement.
{"material": "I-42d CuPN₂(110) on Cmcm InVO₄(001)", "family": "junctions of semiconductors and insulators", "design": {"substrate": "InVO4", "film": "CuPN2", "fit": 1}, "method": "One abrupt interface between two stoichiometric slabs in vacuum, at 0 K, with the film strained to the substrate. Indices are on the axes of each space group's standard setting. Each crystal was relaxed beforehand in r²SCAN+rVV10 in VASP. The learned potential PET-MAD ranked its faces and endings, and with D3 chose the arrangement, and but for magnetic metals and some other magnets set the film's thinning and inner displacements and each slab's far face, which DFT holds as they are. r²SCAN+rVV10 in our DFT code (PAW, 480 eV, dipole correction) relaxed up to 6 Å on each side of the interface, and the same atoms of each slab alone, for up to three pairs of endings. The values are those of the pair with the highest work of separation less the cost of its two cuts, which is the potential's less what the bare slabs gain in DFT. Band edges are those of the unstrained bulk crystals in HSE06, plus any spin–orbit shift from r²SCAN in VASP, lined up by the atoms' potentials in each slab's middle, and followed to the interface along any field there.", "check_against_measurements": {"summary": "The valence offsets were compared with published measurements on 103 pairs, whatever face was measured, and the conduction offsets on 40, many of them derived from measured gaps. They were 0.91 and 0.93 eV off (root mean square). Half of the valence offsets were within 0.38 eV, but 19 missed by over 1 eV, and the worst by 3.9 eV. Sorted afterwards, those with a face that is said to be made neutral by a partly filled plane, or with a warning of a field, did no better than predicting no change, and those with a gap of over 6 eV were about 1.2 eV off. The work and the dipole are unchecked. About a fifth of the library was added after this comparison: most of its magnets, ordered alloys and semimetals, every crystal of over 24 atoms, and those with Pr, Nd or a noble gas.", "properties": {"valence offset": {"bar": "missed, with a mean error in a change of 0.92 eV, against a bar of 0.35 and 1.76 for predicting no change", "least_change_taken_as_resolved": "0.95 eV"}, "conduction offset": {"bar": "missed, with a mean error in a change of 0.70 eV, against a bar of 0.35 and 1.42 for predicting no change", "least_change_taken_as_resolved": "0.95 eV"}}}, "known_limit": "Our DFT code often warns that a k-mesh, which is shifted off Γ, lacks the crystal's symmetry. For 107 bulk crystals with that warning, the HSE06 gaps were within 0.1 eV of VASP's. Its effect on the slabs is untested.", "warnings": ["Nothing tests how far the two crystals would react in time, or whether this interface could be grown. Other faces, endings or oxygen contents can give very different values."], "caution": "Some of these results are doubtful; see the notes after them.", "substrate": {"formula": "InVO4", "space_group": "Cmcm", "lattice_lengths_A": [5.751, 8.446, 6.621], "face": "(001)", "cells_in_the_ending": 2, "outer_planes_before_relaxing": "InO₂, V₂O₄ at 1.7 Å", "on_the_relaxed_bare_face": "each element's outermost atom lies at a depth of 0.0 Å for O, 0.4 Å for In and 1.6 Å for V", "hse06_gap_eV": 4.65, "r2scan_rvv10_gap_without_spin_orbit_coupling_eV": 3.53, "spin_orbit_coupling_included": true, "bare_ionisation_energy_eV": 7.87, "bare_electron_affinity_eV": 3.23}, "film": {"formula": "CuPN2", "space_group": "I-42d", "lattice_lengths_A": [4.45, 4.45, 7.667], "face": "(110)", "cells_in_the_ending": 1, "outer_planes_before_relaxing": "CuPN, N at 0.5 Å, CuPN at 1.8 Å, N at 2.1 Å", "on_the_relaxed_bare_face": "each element's outermost atom lies at a depth of 0.0 Å for N, 0.2 Å for Cu and 0.8 Å for P", "note": "The lattice lengths are the unstrained crystal's, and the bare levels the strained film's.", "hse06_gap_eV": 3.29, "r2scan_rvv10_gap_without_spin_orbit_coupling_eV": 2.12, "spin_orbit_coupling_included": true, "bare_ionisation_energy_eV": 6.25, "bare_electron_affinity_eV": 2.96}, "fit": "2 cells of CuPN₂(110) on 2 of InVO₄(001), with [1-1-1] along [110], in 48.6 Å² and 168 atoms; the film is strained by +4.6% and −3.8% in the plane and +0.4% along its normal", "values": {"valence_offset_eV": 2.17, "conduction_offset_eV": 0.81, "work_of_separation_J_per_m2": 1.56, "shortest_distance_across_A": 1.55, "interface_dipole_eV": 0.54, "alignment": "staggered (type II), with the lower conduction edge in InVO₄ and the higher valence edge in CuPN₂"}, "standard_errors": {}, "definitions": {"valence_offset_eV": "The film's valence edge less the substrate's.", "conduction_offset_eV": "The film's conduction edge less the substrate's.", "work_of_separation_J_per_m2": "The energy to part the interface into two relaxed slabs, with the film still strained.", "shortest_distance_across_A": "The shortest distance between an atom of the substrate and one of the film.", "interface_dipole_eV": "How far joining raises the film's levels against the substrate's, from where a common vacuum level puts them."}, "search": ["the learned potential PET-MAD, with D3's dispersion, relaxed 32 placings, and has a work of separation of 1.58 J/m² for this one", "InVO₄(001) is made neutral by a partly filled outer plane, and ends, before relaxing and in 2 cells of its face, in InO₂, V₂O₄ at 1.7 Å", "CuPN₂ ends, before relaxing and in one cell of its face, in CuPN, N at 0.5 Å, CuPN at 1.8 Å, N at 2.1 Å"], "other_endings": [], "bonding": "shortest distance across 1.55 Å (P–O, the film's atom first); contacts within 1.17 times their covalent radii and 0.7 Å of both atoms' shortest: P–O 2.1 per nm² at 1.55 Å, Cu–O 4.1 per nm² at 1.90–2.07 Å, N–In 2.1 per nm² at 2.22 Å, P–In 2.1 per nm² at 2.63 Å, Cu–V 2.1 per nm² at 2.70 Å", "structure": {"cell_A": [[-1.872, 4.754, 0.0], [-8.346, -4.754, 0.0], [0.0, 0.0, 53.76]], "symbols": "In O O V O O V O O O O In In O O V O O V O O O O In In O O V O O V O O O O In In O O V O O V O O O O In In O O V O O V O O O O In In O O V O O V O O O O In N Cu P N N Cu P N N Cu P N N Cu P N N Cu P N N Cu P N N Cu P N N Cu P N N Cu P N N Cu P N N Cu P N N Cu P N N Cu P N N Cu P N N Cu P N N Cu P N N Cu P N N Cu P N N Cu P N N Cu P N N Cu P N N Cu P N N Cu P N N Cu P N", "substrate_atoms": 72, "positions_from_the_learned_potential_A": [[-8.17, -4.29, 7.85], [-1.65, 1.27, 7.59], [-8.13, 0.96, 7.41], [-2.45, 1.82, 9.06], [-4.03, 1.29, 9.16], [-2.26, 3.63, 9.08], [-5.92, -3.01, 9.01], [-7.53, -3.29, 9.66], [-5.58, -1.38, 9.04], [-1.74, 1.19, 10.41], [-6.76, 0.97, 10.05], [-0.04, 0.01, 10.95], [-5.03, -0.01, 10.61], [-3.34, -1.17, 11.09], [-8.5, -1.14, 11.16], [-4.48, 3.01, 12.47], [-2.83, 3.67, 12.5], [-4.54, 1.26, 12.41], [-7.67, -1.69, 12.48], [-6.04, -1.01, 12.41], [-7.73, -3.47, 12.54], [-3.36, -1.19, 13.84], [-8.47, -1.19, 13.84], [0.0, 0.0, 14.13], [-5.11, 0.0, 14.13], [-1.75, 1.19, 14.41], [-6.86, 1.19, 14.41], [-2.53, 1.72, 15.78], [-4.17, 1.05, 15.78], [-2.51, 3.49, 15.78], [-5.77, -3.03, 15.78], [-7.41, -3.7, 15.78], [-5.75, -1.26, 15.78], [-1.75, 1.19, 17.15], [-6.86, 1.19, 17.15], [0.0, 0.0, 17.44], [-5.11, 0.0, 17.44], [-3.36, -1.19, 17.72], [-8.47, -1.19, 17.72], [-4.45, 3.03, 19.09], [-2.81, 3.7, 19.09], [-4.47, 1.26, 19.09], [-7.69, -1.72, 19.09], [-6.05, -1.05, 19.09], [-7.71, -3.49, 19.09], [-3.36, -1.19, 20.46], [-8.47, -1.19, 20.46], [0.0, 0.0, 20.75], [-5.11, 0.0, 20.75], [-1.75, 1.19, 21.03], [-6.86, 1.19, 21.03], [-2.5, 1.67, 22.42], [-4.15, 0.98, 22.46], [-2.5, 3.43, 22.34], [-5.77, -3.01, 22.38], [-7.35, -3.75, 22.41], [-5.79, -1.23, 22.4], [-1.66, 1.06, 23.73], [-6.81, 1.39, 23.8], [-1.85, 4.6, 24.07], [-5.24, 0.04, 24.06], [-3.64, -0.53, 25.17], [-8.53, -1.43, 23.99], [-2.55, -1.44, 26.03], [-3.1, 3.11, 25.06], [-5.23, 1.77, 26.34], [-7.84, -1.87, 25.44], [-6.49, -0.71, 25.61], [-7.3, -3.57, 25.48], [-1.88, -0.32, 27.32], [-8.9, -1.49, 26.65], [-7.26, 0.95, 26.78], [-1.94, -0.72, 46.35], [-3.79, -0.34, 46.06], [-2.8, 3.18, 45.57], [-9.5, -1.52, 45.65], [-3.13, 1.92, 44.56], [-1.59, 0.38, 44.62], [-4.73, 1.57, 44.29], [-7.97, -4.23, 44.0], [-8.91, -1.87, 43.01], [-2.66, 2.77, 42.66], [-3.75, -0.81, 42.75], [-2.19, -0.36, 42.52], [-8.45, -3.94, 41.38], [-4.72, 1.57, 41.24], [-1.66, 0.38, 41.15], [-2.64, 1.7, 40.87], [-1.71, -0.68, 39.89], [-3.79, -0.8, 39.52], [-2.6, 2.76, 39.61], [-9.39, -1.56, 39.35], [-3.13, 2.0, 38.25], [-1.7, 0.38, 38.08], [-4.69, 1.57, 37.99], [-7.96, -4.25, 37.71], [-8.9, -1.87, 36.73], [-2.64, 2.77, 36.36], [-3.75, -0.81, 36.45], [-2.2, -0.37, 36.19], [-8.45, -3.94, 35.09], [-4.72, 1.57, 34.92], [-1.66, 0.38, 34.83], [-2.64, 1.7, 34.55], [-1.71, -0.68, 33.57], [-3.81, -0.8, 33.2], [-2.6, 2.75, 33.29], [-9.39, -1.57, 33.05], [-3.13, 2.0, 31.94], [-1.71, 0.37, 31.73], [-4.7, 1.57, 31.68], [-7.96, -4.24, 31.44], [-8.92, -1.86, 30.42], [-2.65, 2.85, 30.06], [-3.79, -0.79, 30.14], [-2.22, -0.39, 29.91], [-8.52, -3.96, 28.81], [-4.57, 2.0, 28.31], [-1.79, 0.58, 28.57], [-2.69, 1.86, 28.43], [-6.12, -3.1, 46.35], [-7.96, -2.72, 46.06], [-6.97, 0.81, 45.57], [-5.33, 0.86, 45.65], [-7.31, -0.45, 44.56], [-5.76, -1.99, 44.62], [-8.9, -0.81, 44.29], [-3.79, -1.85, 44.0], [-4.74, 0.5, 43.01], [-6.83, 0.39, 42.66], [-7.92, -3.18, 42.75], [-6.36, -2.74, 42.52], [-4.28, -1.56, 41.38], [-8.89, -0.8, 41.24], [-5.84, -2.0, 41.15], [-6.81, -0.68, 40.87], [-5.88, -3.06, 39.89], [-7.97, -3.18, 39.52], [-6.77, 0.38, 39.61], [-5.22, 0.82, 39.35], [-7.3, -0.37, 38.25], [-5.87, -1.99, 38.08], [-8.86, -0.81, 37.99], [-3.79, -1.87, 37.71], [-4.73, 0.51, 36.73], [-6.82, 0.39, 36.36], [-7.92, -3.19, 36.45], [-6.37, -2.75, 36.19], [-4.28, -1.56, 35.09], [-8.89, -0.8, 34.92], [-5.84, -2.0, 34.83], [-6.81, -0.68, 34.55], [-5.88, -3.06, 33.57], [-7.98, -3.18, 33.19], [-6.77, 0.38, 33.29], [-5.21, 0.82, 33.06], [-7.3, -0.39, 31.94], [-5.89, -2.02, 31.71], [-8.86, -0.81, 31.68], [-3.8, -1.85, 31.44], [-4.76, 0.52, 30.44], [-6.81, 0.46, 30.07], [-7.95, -3.21, 30.11], [-6.38, -2.78, 29.89], [-4.32, -1.55, 28.81], [-8.98, -0.79, 28.48], [-5.93, -1.86, 28.51], [-6.89, -0.56, 28.42]], "relaxed_positions_A": [[-8.17, -4.29, 7.85], [-1.65, 1.27, 7.59], [-8.13, 0.96, 7.41], [-2.45, 1.82, 9.06], [-4.03, 1.29, 9.16], [-2.26, 3.63, 9.08], [-5.92, -3.01, 9.01], [-7.53, -3.29, 9.66], [-5.58, -1.38, 9.04], [-1.74, 1.19, 10.41], [-6.76, 0.97, 10.05], [-0.04, 0.01, 10.95], [-5.03, -0.01, 10.61], [-3.34, -1.17, 11.09], [-8.5, -1.14, 11.16], [-4.48, 3.01, 12.47], [-2.83, 3.67, 12.5], [-4.54, 1.26, 12.41], [-7.67, -1.69, 12.48], [-6.04, -1.01, 12.41], [-7.73, -3.47, 12.54], [-3.36, -1.19, 13.84], [-8.47, -1.19, 13.84], [0.0, 0.0, 14.13], [-5.11, 0.0, 14.13], [-1.75, 1.19, 14.41], [-6.86, 1.19, 14.41], [-2.53, 1.72, 15.78], [-4.17, 1.05, 15.78], [-2.51, 3.49, 15.78], [-5.77, -3.03, 15.78], [-7.41, -3.7, 15.78], [-5.75, -1.26, 15.78], [-1.75, 1.19, 17.15], [-6.86, 1.19, 17.15], [0.0, 0.0, 17.44], [-5.11, 0.0, 17.44], [-3.36, -1.19, 17.72], [-8.47, -1.19, 17.72], [-4.45, 3.03, 19.09], [-2.81, 3.7, 19.09], [-4.47, 1.26, 19.09], [-7.69, -1.72, 19.09], [-6.05, -1.05, 19.09], [-7.71, -3.49, 19.09], [-3.36, -1.19, 20.46], [-8.47, -1.19, 20.46], [0.0, 0.0, 20.75], [-5.11, 0.0, 20.75], [-1.75, 1.19, 21.03], [-6.86, 1.19, 21.03], [-2.5, 1.68, 22.42], [-4.16, 1.0, 22.44], [-2.52, 3.44, 22.34], [-5.78, -3.0, 22.37], [-7.36, -3.73, 22.39], [-5.8, -1.23, 22.37], [-1.68, 1.08, 23.73], [-6.81, 1.4, 23.79], [-1.86, 4.61, 24.08], [-5.23, 0.05, 24.04], [-3.66, -0.61, 25.13], [-8.49, -1.39, 23.89], [-2.54, -1.44, 26.04], [-3.08, 3.12, 25.07], [-5.14, 1.77, 26.44], [-7.85, -1.83, 25.36], [-6.48, -0.71, 25.58], [-7.36, -3.52, 25.44], [-1.96, -0.26, 27.31], [-8.95, -1.37, 26.52], [-7.27, 0.87, 26.87], [-1.95, -0.71, 46.37], [-3.79, -0.33, 46.08], [-2.81, 3.19, 45.59], [-9.51, -1.51, 45.67], [-3.14, 1.93, 44.58], [-1.6, 0.39, 44.64], [-4.73, 1.57, 44.31], [-7.97, -4.22, 44.02], [-8.92, -1.87, 43.03], [-2.67, 2.77, 42.68], [-3.76, -0.8, 42.77], [-2.2, -0.35, 42.54], [-8.46, -3.93, 41.4], [-4.73, 1.58, 41.26], [-1.67, 0.38, 41.17], [-2.65, 1.7, 40.9], [-1.71, -0.68, 39.91], [-3.8, -0.79, 39.55], [-2.61, 2.76, 39.63], [-9.4, -1.55, 39.37], [-3.14, 2.01, 38.27], [-1.71, 0.39, 38.1], [-4.69, 1.57, 38.01], [-7.97, -4.24, 37.74], [-8.91, -1.87, 36.75], [-2.65, 2.77, 36.39], [-3.76, -0.81, 36.47], [-2.21, -0.37, 36.21], [-8.46, -3.93, 35.11], [-4.73, 1.58, 34.94], [-1.67, 0.38, 34.85], [-2.65, 1.7, 34.58], [-1.71, -0.68, 33.59], [-3.84, -0.77, 33.21], [-2.62, 2.76, 33.31], [-9.4, -1.6, 33.06], [-3.17, 2.03, 31.95], [-1.77, 0.35, 31.77], [-4.75, 1.62, 31.68], [-7.96, -4.29, 31.44], [-8.89, -1.91, 30.43], [-2.7, 2.78, 30.11], [-3.83, -0.75, 30.12], [-2.27, -0.31, 29.89], [-8.49, -3.99, 28.81], [-4.47, 1.98, 28.39], [-1.75, 0.6, 28.58], [-2.5, 2.01, 28.37], [-6.13, -3.09, 46.37], [-7.97, -2.71, 46.08], [-6.98, 0.81, 45.59], [-5.34, 0.87, 45.67], [-7.32, -0.45, 44.58], [-5.77, -1.99, 44.64], [-8.91, -0.8, 44.31], [-3.8, -1.85, 44.02], [-4.75, 0.51, 43.03], [-6.84, 0.4, 42.68], [-7.93, -3.18, 42.77], [-6.37, -2.73, 42.54], [-4.29, -1.56, 41.4], [-8.9, -0.8, 41.26], [-5.84, -1.99, 41.17], [-6.82, -0.68, 40.9], [-5.89, -3.05, 39.91], [-7.98, -3.17, 39.55], [-6.78, 0.38, 39.63], [-5.23, 0.82, 39.37], [-7.31, -0.37, 38.27], [-5.88, -1.99, 38.1], [-8.87, -0.8, 38.01], [-3.8, -1.86, 37.74], [-4.74, 0.51, 36.75], [-6.82, 0.39, 36.39], [-7.93, -3.18, 36.47], [-6.38, -2.74, 36.21], [-4.29, -1.56, 35.11], [-8.9, -0.8, 34.94], [-5.84, -1.99, 34.85], [-6.82, -0.68, 34.58], [-5.89, -3.05, 33.59], [-7.99, -3.2, 33.2], [-6.79, 0.38, 33.31], [-5.24, 0.84, 33.05], [-7.31, -0.41, 31.96], [-5.92, -2.01, 31.75], [-8.86, -0.85, 31.69], [-3.82, -1.8, 31.43], [-4.79, 0.59, 30.4], [-6.81, 0.41, 30.01], [-7.93, -3.28, 30.13], [-6.36, -2.84, 29.91], [-4.36, -1.51, 28.79], [-9.06, -1.43, 28.42], [-5.94, -1.93, 28.53], [-7.02, -0.71, 28.41]], "largest_force_eV_per_A": 0.059}, "notes_on_the_results": {"warnings": ["InVO₄'s bare levels, and so the dipole, are those of its partly filled plane, and may be far from a real surface's. So may the line-up, where the crystals hardly bond.", "The joined cell has next to no gap in r²SCAN, so the offsets depend on how the states there are filled.", "The joined cell has rearranged, moving an atom of In in InVO₄ by 2.4 Å, and another search could end elsewhere.", "Alone, the slab of InVO₄ has rearranged, moving an atom of O by 1.3 Å. Its bare levels are that slab's, and the work is measured against it."]}, "run_times": ["structure search with the learned potential PET-MAD and D3 (168 atoms): 410 s on 16 vCPUs (AMD EPYC).", "r²SCAN+rVV10 potentials and edges of a bulk crystal in our DFT code, 2 runs (8 to 12 atoms): 6 to 9 s each on 16 vCPUs (AMD EPYC).", "HSE06 band edges of a bulk crystal in our DFT code, 2 runs (8 to 12 atoms): 8 to 11 s each on 16 vCPUs (AMD EPYC, Intel Xeon).", "r²SCAN+rVV10 relaxation of a slab in our DFT code, 3 runs (72 to 168 atoms): 125 to 1,160 s each on 16 vCPUs (Intel Xeon).", "r²SCAN+rVV10 single point of a slab in our DFT code, 3 runs (72 to 168 atoms): 21 to 263 s each on 16 vCPUs (AMD EPYC, Intel Xeon)."]}